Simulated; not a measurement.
{"formula": "Fr2YInI6", "space_group": "Fm-3m", "property": "orbital make-up of the electronic states", "method": {"name": "r²SCAN+rVV10, with Löwdin's projections of the states", "program": "our DFT code", "known_error": "In our tests on 61 crystals, our DFT code and VASP agreed within 0.05 eV on a centre and 1 point on a share nine times in ten, but another choice of orbitals often changes a share by 10 to 60% of itself, and typically moves a centre by 0.1 eV, or by 0.3 for an early metal's d and 0.7 for a metal's p."}, "notes": ["Our DFT code projects the states on free atoms' orbitals, made orthogonal by Löwdin's method, and our own script averages over energy, so counts and shares are approximate.", "A shell's centre is the mean energy of the middle 80% of its filled states, over all its element's atoms, and its marks are the means around their 10% and 90% points. Its count includes its share of the bonds, so a formally empty shell has one too.", "Energies are from the valence-band top, and states are counted down to −17 eV. A shell may have gaps between its marks, so its centre is a mean and needn't be a level. Weight in a distant band can pull a mark far out, and the centre too.", "The shares of the highest filled and the lowest empty state are means over any states that are degenerate with them. Those within 0.3 eV can differ, since a flatter band nearby can outweigh that state.", "The rest of the states lies in shells that aren't named, such as most elements' outer s, or in no orbital, as between the atoms. Most metals' empty p shells aren't projected on, so their neighbours' counts and shares take in part of that weight.", "The d shell of Y is wide enough to take in part of the neighbours' states, so its weight in the filled states can be too high.", "These states are calculated without spin–orbit coupling, which would split I 5p and In 5p.", "The remaining notes are on the crystal's structure and ground state.", "Nearly all the compounds of Fr from which the hull is built are copies of like elements' compounds, so a missing competing phase is likelier than usual.", "The gap of a halide in r²SCAN+rVV10 is typically 25 to 35% too narrow, by our tests."], "structure": {"cell": {"a": 12.507}, "sites": [["Fr", "8c", 0.25, 0.25, 0.25], ["Y", "4a", 0, 0, 0], ["In", "4b", 0.5, 0.5, 0.5], ["I", "24e", 0.2399, 0, 0]], "relaxed_in": "r²SCAN+rVV10", "starting_structure": "a guess, made by putting other elements into another crystal's structure, with its cell estimated from like compounds, by learned potentials and a fit to DFT's volumes"}, "values": {"filled_shells": {"Y 4d": {"electrons_per_atom": 1.8, "centre_eV": null, "lower_mark_eV": null, "upper_mark_eV": -1.5}, "In 5s": {"electrons_per_atom": 1.9, "centre_eV": -2.72, "lower_mark_eV": -5.4, "upper_mark_eV": -0.2}, "In 5p": {"electrons_per_atom": 1.1, "centre_eV": null, "lower_mark_eV": null, "upper_mark_eV": -2.4}, "I 5p": {"electrons_per_atom": 5.4, "centre_eV": -2.23, "lower_mark_eV": -3.5, "upper_mark_eV": -1.4}}, "shares_within_0.3_eV_of_the_valence_band_top_percent": {"In 5s": 44, "I 5p": 44, "Y 4d": 6, "the rest": 6}, "shares_within_0.3_eV_of_the_conduction_band_bottom_percent": {"Y 4d": 74, "I 5p": 8, "In 5p": 7, "the rest": 11}, "shares_of_the_highest_filled_state_percent": {"I 5p": 49, "In 5s": 46, "the rest": 5}, "shares_of_the_lowest_empty_state_percent": {"Y 4d": 59, "In 5p": 22, "I 5p": 3, "the rest": 16}}, "ground_state": {"method": "r²SCAN+rVV10", "program": "our DFT code", "energy_above_hull_meV_per_atom": 45, "magnetic_order": "none"}, "notes_on_the_results": {"notes": ["Part of Y 4d lies far down, among the s bands, which pull its lower mark down to −11.0 eV, and can pull its centre too, which comes out at −3.41 eV, so neither is given as a value.", "Part of In 5p lies far down, among the s bands, which pull its lower mark down to −12.4 eV, and can pull its centre too, which comes out at −5.12 eV, so neither is given as a value."]}, "run_times": {"this_property": ["Our DFT code, r²SCAN+rVV10 single point with density of states (10 atoms, 4×4×4 k-mesh, 8×8×8 k-mesh for the density of states): 21 s on 16 vCPUs (Intel Xeon)."]}}